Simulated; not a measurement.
{"series": "Adsorption of H2O2 on rutile SnO₂(110)", "what_changes": "how the surface is ended", "about": "These values are gathered from the members' own records, and the series may have further members that aren't given here. A pair of members is compared in the methods that have both. The methods disagree on it if two put it in opposite orders, each by more than any stated margin, and it's otherwise too close to tell if one is within that margin. Signs are counted likewise. A percentage is null where the mean size is within the margin. Agreement between methods doesn't show that they're right.", "quantities": [{"quantity": "adsorption energy, in eV", "methods_and_checks": ["Plane-wave PAW DFT, with one adsorbate in a periodic slab's cell. A learned potential proposed the poses, r²SCAN+rVV10 relaxed the best, and the other functionals took its lowest structure, which they relaxed again on metals and left as it was elsewhere, so another form may be lower in them. Each value is for the lowest structure found in which the adsorbate stays whole, counted from the clean slab and the free adsorbate, and is negative for binding. A member that reacted in every start, or in effect in its lowest structure, is missing. Reactions weren't searched for and no barrier was calculated, so a member with no remark on a lower product may be only metastable too. Members can also differ in their cell, as each one's coverage shows, and unlike surfaces in their slab's thickness and in how fully they're ended."], "members": [{"member": "bare rutile SnO₂(110)", "note": "0.8 per nm²; O bonded to the surface's Sn at 2.22 Å, hydrogen-bonded; the search also met a lower product of a reaction, at -2.24 eV in r²SCAN+rVV10", "r²SCAN+rVV10": -1.66, "rev-vdW-DF2": -1.4, "RPBE-D3": -1.19, "HSE06-D3": -1.52, "ωB97M-V": -1.64}, {"member": "fluorinated rutile SnO₂(110), with 4.7 terminal F and 4.7 bridging F per nm²", "note": "0.8 per nm²; hydrogen-bonded; its class is unchecked against measurements; its own record has a doubt", "r²SCAN+rVV10": -0.66, "rev-vdW-DF2": -0.66, "RPBE-D3": -0.52, "HSE06-D3": -0.44}, {"member": "hydroxylated rutile SnO₂(110), with 4.7 terminal OH and 4.7 bridging OH per nm²", "note": "0.8 per nm²; hydrogen-bonded; its class is unchecked against measurements", "r²SCAN+rVV10": -0.66, "rev-vdW-DF2": -0.61, "RPBE-D3": -0.52, "HSE06-D3": -0.62, "ωB97M-V": -0.59}], "agreement": {"margin": 0.05, "all methods": {"on_each_member's_sign": {"agree": 3, "disagree": 0}, "on_each_pair's_order": {"agree": 2, "disagree": 0, "too_close_to_tell": 1}}, "rev-vdW-DF2 against r²SCAN+rVV10": {"on_each_member's_sign": {"agree": 3, "disagree": 0}, "on_each_pair's_order": {"agree": 2, "disagree": 0, "too_close_to_tell": 1}, "mean_difference": 0.103, "mean_absolute_difference_as_percent_of_the_mean_size": 10.4, "mean_absolute_difference_in_changes_between_members_as_percent_of_their_mean_size": 26.0}, "RPBE-D3 against r²SCAN+rVV10": {"on_each_member's_sign": {"agree": 3, "disagree": 0}, "on_each_pair's_order": {"agree": 2, "disagree": 0, "too_close_to_tell": 1}, "mean_difference": 0.25, "mean_absolute_difference_as_percent_of_the_mean_size": 25.2, "mean_absolute_difference_in_changes_between_members_as_percent_of_their_mean_size": 33.0}, "HSE06-D3 against r²SCAN+rVV10": {"on_each_member's_sign": {"agree": 3, "disagree": 0}, "on_each_pair's_order": {"agree": 2, "disagree": 0, "too_close_to_tell": 1}, "mean_difference": 0.133, "mean_absolute_difference_as_percent_of_the_mean_size": 13.4, "mean_absolute_difference_in_changes_between_members_as_percent_of_their_mean_size": 18.0}, "ωB97M-V against r²SCAN+rVV10": {"on_each_member's_sign": {"agree": 2, "disagree": 0}, "on_each_pair's_order": {"agree": 1, "disagree": 0}, "mean_difference": 0.045, "mean_absolute_difference_as_percent_of_the_mean_size": 3.9, "mean_absolute_difference_in_changes_between_members_as_percent_of_their_mean_size": 5.0}}}]}